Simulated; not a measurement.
{"material": "amorphous Si₇₈Al₂₂ oxynitride with 37% N", "family": "silicate, aluminate and oxynitride glasses", "design": {"Al": 22, "Mg": 0, "Sr": 0, "La": 0, "Y": 0, "Sc": 0, "Ta": 0, "Ti": 0, "nitrogen": 37}, "nominal_atomic_percent": {"Si": 30.06, "Al": 8.48, "O": 38.72, "N": 22.74}, "method": "One small cell of this glass, which a learned potential quenched from the melt. r²SCAN in the DFT code relaxed the atoms without spin, in a cell whose volume the potential had set, and HSE06 was run on the result. A gap lies between a cell's highest filled and lowest empty levels at Γ, so tail and defect states count. The formation energy is from the elements' crystals and O₂ and N₂ molecules, with no correction. The quench is many orders of magnitude faster than any real melt's, and the glass has no hydrogen or pores, so a deposited film may be denser or lighter. This composition may crystallise, unmix or lose nitrogen when it is really melted.", "check_against_measurements": "None of these values has been checked against measurements.", "atoms_in_the_cell": {"Al": 7, "N": 17, "O": 31, "Si": 23}, "shows_crystalline_order": false, "formation_energy_ev_per_atom": -2.193, "r2scan_gap_ev": 3.805, "hse06_gap_ev": 4.795, "relaxation": {"converged": true, "steps": 9, "energy_change_ev": -0.176, "largest_force_left_ev_per_angstrom": 0.036}, "structure_from_the_learned_potential": {"cubic_cell_side_angstrom": 9.899, "positions_angstrom": {"Al": [[6.263, 3.453, 4.178], [3.78, 3.051, 6.448], [3.551, 3.308, 3.258], [4.532, 0.843, 5.059], [8.738, 7.399, 7.157], [3.295, 6.157, 9.321], [2.796, 1.487, 1.364]], "N": [[6.238, 4.803, 2.912], [4.502, 2.744, 4.72], [5.27, 4.683, 0.153], [5.324, 9.672, 8.95], [0.384, 1.279, 5.189], [8.93, 3.067, 6.993], [0.241, 3.075, 9.38], [8.501, 8.775, 5.919], [7.691, 7.999, 8.765], [5.009, 6.753, 8.568], [9.247, 8.778, 0.743], [9.697, 0.55, 7.835], [7.237, 6.584, 1.476], [1.913, 3.104, 6.969], [6.075, 0.029, 4.492], [0.424, 3.6, 4.404], [3.031, 1.834, 9.359]], "O": [[3.373, 4.966, 3.121], [0.171, 8.02, 8.291], [0.178, 4.204, 1.919], [6.02, 8.327, 6.634], [7.787, 3.929, 0.667], [1.251, 8.712, 6.2], [2.108, 2.25, 2.885], [2.867, 4.248, 9.425], [2.709, 9.269, 8.277], [5.601, 2.267, 9.473], [1.182, 6.158, 3.248], [8.676, 5.733, 3.699], [6.975, 4.214, 5.54], [7.189, 2.178, 3.424], [6.337, 0.517, 1.556], [4.098, 2.723, 1.635], [6.741, 7.314, 4.289], [4.146, 1.239, 6.874], [8.187, 9.483, 3.111], [3.273, 7.628, 3.298], [7.115, 4.882, 8.055], [9.856, 1.281, 2.307], [9.362, 5.913, 9.888], [4.63, 4.143, 7.508], [2.297, 6.684, 7.971], [2.725, 6.52, 1.007], [2.982, 9.755, 1.722], [8.946, 5.804, 6.588], [3.14, 0.097, 4.371], [0.951, 8.956, 3.108], [7.911, 1.059, 9.308]], "Si": [[0.473, 2.872, 5.996], [9.093, 2.059, 8.379], [6.569, 4.91, 1.249], [9.02, 9.314, 8.99], [6.913, 0.633, 3.121], [1.873, 3.096, 8.69], [2.677, 6.293, 2.592], [0.14, 4.958, 3.382], [1.728, 8.132, 7.656], [2.61, 9.087, 3.166], [0.622, 2.03, 3.624], [9.575, 9.529, 2.278], [7.99, 4.499, 6.723], [7.192, 6.199, 3.222], [3.834, 0.529, 8.363], [6.898, 8.636, 5.262], [6.294, 0.88, 9.875], [5.561, 5.152, 8.39], [9.875, 9.796, 6.143], [8.394, 7.216, 0.403], [4.333, 3.242, 0.063], [9.362, 4.318, 0.475], [5.924, 8.15, 8.268]]}}, "structure_relaxed_by_dft": {"cubic_cell_side_angstrom": 9.899, "positions_angstrom": {"Al": [[6.265, 3.457, 4.183], [3.774, 3.066, 6.451], [3.537, 3.317, 3.27], [4.537, 0.842, 5.062], [8.779, 7.344, 7.103], [3.375, 6.182, 9.345], [2.78, 1.465, 1.375]], "N": [[6.197, 4.815, 2.933], [4.5, 2.743, 4.724], [5.203, 4.723, 0.16], [5.372, 9.704, 8.943], [0.395, 1.269, 5.193], [8.908, 3.012, 6.974], [0.201, 3.085, 9.374], [8.55, 8.751, 5.897], [7.756, 7.971, 8.731], [5.088, 6.774, 8.568], [9.259, 8.759, 0.745], [9.697, 0.507, 7.883], [7.197, 6.594, 1.493], [1.892, 3.105, 6.978], [6.095, 0.049, 4.484], [0.404, 3.595, 4.406], [2.972, 1.813, 9.373]], "O": [[3.338, 4.963, 3.099], [0.259, 7.941, 8.248], [0.162, 4.184, 1.926], [6.056, 8.372, 6.641], [7.741, 3.966, 0.714], [1.321, 8.722, 6.199], [2.11, 2.229, 2.912], [2.832, 4.227, 9.446], [2.775, 9.233, 8.283], [5.476, 2.29, 9.436], [1.145, 6.176, 3.204], [8.645, 5.711, 3.69], [6.959, 4.219, 5.551], [7.215, 2.199, 3.42], [6.363, 0.594, 1.532], [4.066, 2.718, 1.64], [6.741, 7.31, 4.327], [4.132, 1.25, 6.891], [8.192, 9.482, 3.088], [3.257, 7.611, 3.311], [7.127, 4.845, 8.072], [9.866, 1.277, 2.293], [9.341, 5.907, 0.034], [4.615, 4.189, 7.488], [2.408, 6.664, 7.93], [2.722, 6.547, 0.992], [2.957, 9.729, 1.72], [8.952, 5.743, 6.572], [3.155, 0.09, 4.369], [0.943, 8.957, 3.129], [7.827, 1.322, 9.296]], "Si": [[0.457, 2.858, 5.995], [9.039, 2.036, 8.388], [6.511, 4.94, 1.273], [9.177, 9.144, 8.957], [6.932, 0.655, 3.11], [1.834, 3.08, 8.699], [2.65, 6.297, 2.58], [0.12, 4.96, 3.375], [1.828, 8.099, 7.616], [2.61, 9.074, 3.174], [0.613, 2.028, 3.628], [9.59, 9.537, 2.28], [7.981, 4.458, 6.727], [7.165, 6.202, 3.243], [3.85, 0.542, 8.384], [6.918, 8.657, 5.259], [6.301, 0.973, 9.854], [5.578, 5.154, 8.385], [0.016, 9.77, 6.127], [8.362, 7.195, 0.422], [4.259, 3.27, 0.076], [9.317, 4.307, 0.502], [5.968, 8.179, 8.262]]}}, "run_times": ["a learned potential's quench at 7 K/ps in LAMMPS, 4 melts to a run, 4 runs (397 to 402 atoms): 4,134 to 4,312 s each on 4 vCPUs (AMD EPYC).", "a learned potential's quench of 6 small cells in LAMMPS (83 atoms): 278 s on 4 vCPUs (AMD EPYC).", "r²SCAN relaxation, 6 runs (78 to 83 atoms): 23 to 51 s each on 16 vCPUs (Intel Xeon).", "r²SCAN single point, 6 runs (78 to 83 atoms): 6 to 10 s each on 16 vCPUs (AMD EPYC, Intel Xeon).", "HSE06 single point, 6 runs (78 to 83 atoms): 15 to 32 s each on 16 vCPUs (Intel Xeon)."]}